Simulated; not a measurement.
{"formula": "CaSb2F12", "space_group": "P-1", "property": "Bader charges", "method": {"name": "r²SCAN+rVV10, with Bader's analysis of the density", "program": "our DFT code", "known_error": "In our tests on over 100 crystals, our DFT code's and VASP's mean charges of an element differed by 0.01 e in the median, and by about 0.3 e at most, in perchlorates, where our DFT code's match a calculation with all the electrons."}, "notes": ["Sites are numbered by element in the order of the structure's list, and are given only where an element's atoms differ by 0.05 e or more.", "A Bader charge is not an oxidation state: in a salt it's usually smaller, and in an alloy it also counts how the atoms share the space.", "Our own script averages the atoms' charges, and gives any maximum of the density on a bond between two like atoms of a non-metal or metalloid to those atoms.", "The values leave out spin–orbit coupling.", "The remaining notes are on the crystal's structure and ground state.", "The gap of a halide in r²SCAN+rVV10 is typically 25 to 35% too narrow, by our tests."], "structure": {"cell": {"a": 5.076, "b": 5.645, "c": 8.608, "alpha": 105.23, "beta": 90.65, "gamma": 115.41}, "sites": [["Ca", "1a", 0, 0, 0], ["Sb", "2i", 0.2349, 0.4784, 0.7255], ["F", "2i", 0.1685, 0.741, 0.2862], ["F", "2i", 0.1938, 0.7225, 0.629], ["F", "2i", 0.2155, 0.7169, 0.9308], ["F", "2i", 0.2929, 0.2723, 0.8587], ["F", "2i", 0.2928, 0.2584, 0.5413], ["F", "2i", 0.3472, 0.2907, 0.216]], "relaxed_in": "r²SCAN+rVV10", "starting_structure": "a guess, made by putting other elements into another crystal's structure, and relaxing or resizing it with learned potentials"}, "values": {"mean_charges_e": {"Ca": 1.73, "Sb": 3.4, "F": -0.71}, "charges_of_unlike_sites_e": {"F1": -0.69, "F2": -0.69, "F3": -0.75, "F4": -0.74, "F5": -0.67, "F6": -0.74}, "mean_basin_volumes_Å3": {"Ca": 11.9, "Sb": 8.2, "F": 15.3}}, "ground_state": {"method": "r²SCAN+rVV10", "program": "our DFT code", "energy_above_hull_meV_per_atom": 0, "magnetic_order": "none"}, "run_times": {"this_property": ["Our DFT code, r²SCAN+rVV10 single point with Bader charges (15 atoms, 210 k-points): 14 s on 16 vCPUs (AMD EPYC)."]}}